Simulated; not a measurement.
{"formula": "SrSb2O6", "space_group": "P6_3/mcm", "property": "lattice thermal conductivity", "of": {"temperature_K": 300}, "method": {"name": "the phonons' Boltzmann equation with three-phonon, four-phonon and isotope scattering, and wave-like tunnelling between branches, on forces from r²SCAN", "program": "The DFT code, phono3py 4.13 and FourPhonon 1.3, with our own scripts for the force constants", "known_error": "In our test of r²SCAN near 300 K on 44 crystals that are bonded in three dimensions, it lay typically 13% above single crystals' measured values and 50% above polycrystals', and one in ten was off by a factor of 2."}, "notes": ["The conductivity is a mean over directions, for the perfect lattice as it is at 0 K, whether or not that survives to this temperature.", "The force constants were fitted to the forces in 52 randomly displaced supercells, with Born charges found by perturbation theory with r²SCAN.", "The strongest bonds set the cubic forces' share, which says little of a loosely held atom.", "The carriers' medians are weighted by the heat that each mode carries, and that of the free path needn't be the product of the other two. These medians follow whichever modes still carry the heat, so more scattering can raise them.", "The carriers' speed along a direction is only its part that way, and the figures that name no direction are of the mean.", "Branches are counted from the lowest at each wavevector.", "The phonons' mesh has 405 wavevectors, and a listed mode's share of the heat is that of all its equivalent wavevectors together. The modes nearest Γ also stand for the longer waves that the mesh misses, so their shares, and those of the lowest frequencies, depend on the mesh.", "Tunnelling between branches is in the conductivity, and is left out of the shares of the heat and of the medians.", "The crystal is taken as perfectly ordered, and any mixing of its elements on one kind of site, as in a solid solution, would usually lower the conductivity, and greatly if their masses differ widely.", "Wavevectors q are in the reciprocal axes of the conventional cell.", "The values leave out spin–orbit coupling.", "The remaining notes are on the crystal's structure and ground state.", "The gap in r²SCAN is typically 20 to 30% too narrow, by our tests."], "caution": "Some of these results are doubtful; see the notes after them.", "values": {"conductivity_W_per_m_K": 11, "conductivity_by_axis_W_per_m_K": {"a": 14, "b": 14, "c": 5.6}, "isotopically_pure_conductivity_W_per_m_K": 11, "conductivity_in_100_nm_grains_W_per_m_K": 6.8, "conductivity_by_axis_within_one_100_nm_grain_W_per_m_K": {"a": 8.4, "b": 8.4, "c": 3.6}, "frequency_below_which_heat_is_carried_in_100_nm_grains_cm-1": {"50%": 88, "90%": 298}, "percent_of_heat_by_the_lowest_three_branches_in_100_nm_grains": 39, "lattice_thermal_diffusivity_mm2_per_s": 5.4, "isochoric_heat_capacity_MJ_per_m3_K": 2.1, "heat_carriers": {"median_free_path_nm": 48, "median_speed_km_per_s": 2.9, "median_lifetime_ps": 17, "percent_of_heat_capacity_that_carries_half_the_heat": 1.6}, "heat_carriers_along_the_best_direction": {"median_speed_km_per_s": 2.3, "median_lifetime_ps": 17, "percent_of_heat_capacity_that_carries_half_the_heat": 0.95}, "heat_carriers_along_the_worst_direction": {"median_speed_km_per_s": 1.8, "median_lifetime_ps": 17, "percent_of_heat_capacity_that_carries_half_the_heat": 0.67}, "frequency_below_which_heat_is_carried_cm-1": {"50%": 68, "90%": 249}, "percent_of_heat_by_frequency_cm-1": {"0 to 50": 27, "50 to 100": 45, "100 to 150": 11, "150 to 200": 5, "200 to 250": 2, "250 to 300": 4, "300 to 350": 3, "over 350": 3}, "percent_of_heat_by_branch": {"1": 12, "2": 29, "3": 15, "4": 8, "5": 11, "6": 5, "7 to 54": 21}, "modes_that_carry_the_most_heat": [{"branch": 3, "at": "q = (1/9, 0, 0)", "equivalent_wavevectors": 6, "frequency_cm-1": 53, "speed_km_per_s": 6.4, "lifetime_ps": 58, "percent_of_heat": 9.6}, {"branch": 2, "at": "q = (1/9, 0, 0)", "equivalent_wavevectors": 6, "frequency_cm-1": 26, "speed_km_per_s": 3.1, "lifetime_ps": 220, "percent_of_heat": 8.4}, {"branch": 2, "at": "q = (1/9, 0, 2/5)", "equivalent_wavevectors": 12, "frequency_cm-1": 45, "speed_km_per_s": 2.9, "lifetime_ps": 70, "percent_of_heat": 3.0}, {"branch": 1, "at": "q = (1/9, 0, 1/5)", "equivalent_wavevectors": 12, "frequency_cm-1": 29, "speed_km_per_s": 2.9, "lifetime_ps": 49, "percent_of_heat": 2.7}, {"branch": 2, "at": "q = (1/9, 0, 1/5)", "equivalent_wavevectors": 12, "frequency_cm-1": 30, "speed_km_per_s": 3.0, "lifetime_ps": 42, "percent_of_heat": 2.5}, {"branch": 5, "at": "q = (1/9, 1/9, 1/5)", "equivalent_wavevectors": 12, "frequency_cm-1": 88, "speed_km_per_s": 5.0, "lifetime_ps": 18, "percent_of_heat": 2.4}, {"branch": 2, "at": "q = (1/9, 1/9, 0)", "equivalent_wavevectors": 6, "frequency_cm-1": 45, "speed_km_per_s": 3.1, "lifetime_ps": 77, "percent_of_heat": 2.1}, {"branch": 2, "at": "q = (1/9, 1/9, 1/5)", "equivalent_wavevectors": 12, "frequency_cm-1": 47, "speed_km_per_s": 3.0, "lifetime_ps": 38, "percent_of_heat": 1.9}], "heat_capacity_weighted_anharmonic_linewidth_percent_of_frequency": 0.94, "cubic_forces_at_classical_thermal_displacements_percent_of_harmonic": 13, "four_phonon_percent_of_heat_carrying_phonons_scattering": 4, "tunnelling_percent_of_conductivity": 2}, "structure": {"cell": {"a": 5.279, "c": 10.892}, "sites": [["Sr", "2a", 0, 0, 0.25], ["Sb", "4d", "1/3", "2/3", 0], ["O", "12k", 0.3763, 0, 0.1016]], "relaxed_in": "r²SCAN", "starting_structure": "a guess, made by putting other elements into another crystal's structure, and relaxing or resizing it with learned potentials"}, "ground_state": {"method": "r²SCAN", "program": "dft", "energy_above_hull_meV_per_atom": 0, "magnetic_order": "none"}, "notes_on_the_results": {"notes": ["The conductivity would be 4% higher without four-phonon scattering, and unchanged in the relaxation-time approximation.", "Our own correction for the longest sound waves, which phono3py's mesh samples poorly, gives 13% of the conductivity.", "The grains' walls are taken to scatter every phonon. The conductivity in grains includes 0.28 W/(m K) of tunnelling, which was calculated again with the walls' scattering added to the modes' widths. The values by axis within one grain include tunnelling.", "By the fitted force constants, the lowest optical mode at Γ is 54 cm⁻¹, moving the atoms mostly perpendicular to c, with 71% of its kinetic energy on Sb and 29% on O; and the lowest mode of the waves that double the cell, at A, is 34 cm⁻¹, moving the atoms mostly perpendicular to c, with 61% of its kinetic energy on Sb, 24% on O and 14% on Sr. Under 40 cm⁻¹ the fit can be off by tens of cm⁻¹, and can hide a weak instability. A mode can be low because its atoms are heavy, so these shares needn't show which atom is held most loosely.", "A separate calculation of its harmonic spectrum, by frozen waves, found no imaginary mode at its own wavevectors."]}, "run_times": {"this_property": ["Drawing of randomly displaced supercells: 1 s on 4 vCPUs (AMD EPYC).", "r²SCAN single point, 28 runs: from 13 s (54 atoms, 3 k-points) to 50 s (90 atoms, 2 k-points) on 4 vCPUs (Intel Xeon), summing to 15 min.", "r²SCAN single point, 28 runs: from 8 s (72 atoms, 4 k-points) to 32 s (90 atoms, 6 k-points) on 16 vCPUs, summing to 6.3 min.", "r²SCAN DFPT permittivity and Born charges with their ground state (18 atoms, 75 k-points, further k-points of its own for the field's response): 16 s on 16 vCPUs (AMD EPYC).", "phono3py and FourPhonon, phonon Boltzmann transport with three-phonon scattering and randomly sampled four-phonon processes, after a fit of force constants to given forces (18 atoms, 405 three-phonon q-points): 2.8 min on 16 vCPUs (AMD EPYC).", "Together these used 3.5 vCPU-hours."]}}